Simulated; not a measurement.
{"material": "Fm-3m LaMg₃(100) on I4/mcm SrS₂(001)", "family": "metals on semiconductors and insulators", "design": {"substrate": "SrS2", "film": "LaMg3", "fit": 1}, "method": "One abrupt interface between two stoichiometric slabs in vacuum, at 0 K, with the film strained to the substrate. Indices are on the axes of each space group's standard setting. Each crystal was relaxed beforehand in r²SCAN+rVV10 in VASP. The learned potential PET-MAD ranked its faces and endings, and with D3 chose the arrangement, and but for magnetic metals and some other magnets set the film's thinning and inner displacements and each slab's far face, which DFT holds as they are. r²SCAN+rVV10 in our DFT code (PAW, 480 eV, dipole correction) relaxed up to 6 Å on each side of the interface, and the same atoms of each slab alone, for up to three pairs of endings. The values are those of the pair with the highest work of separation less the cost of its two cuts, which is the potential's less what the bare slabs gain in DFT. Band edges are those of the unstrained bulk crystals in HSE06, plus any spin–orbit shift from r²SCAN in VASP, lined up by the atoms' potentials in each slab's middle, and followed to the interface along any field there.", "check_against_measurements": {"summary": "The barriers were compared with published measurements on 249 pairs, whatever face was measured and with a pair's two barriers related by its measured gap, and were 0.45 eV off for electrons and 0.53 for holes (root mean square), with the largest misses on wide gaps. Their differences between two substrates under one metal beat predicting none, though for electrons only narrowly without the gaps of over 5 eV, but those between two metals on one substrate didn't: they were 0.44 eV off against 0.38, though 70% of those measured at 0.2 eV or more had the right sign. The works were compared with those of 62 pairs, mostly from liquid drops on ceramics or glass and then raised by 28% (the median by which the solid metals' calculated surface energies exceed their liquids' measured surface tensions), and were 0.76 J/m² too high on average, most of all on nitrides, SiC and diamond, and their differences were worse than predicting none (1.04 against 0.54 J/m²). The dipole is unchecked. Where two metals' barriers were calculated to differ by 0.65 eV or more, the measured difference was typically a third of that, so a ranking of metals is the calculation's, and may not hold in real contacts. The 25 electron barriers that were calculated at 0.6 eV or less, with 1.5 eV or more for holes, were 0.5 eV too low on average. About a fifth of the library was added after this comparison: most of its magnets, ordered alloys and semimetals, every crystal of over 24 atoms, and those with Pr, Nd or a noble gas. Eleven electron barriers with those metals, seven of them Cr's, were then 0.77 eV off, or 0.43 without Cr on BN, which was 2.2 eV too low. Three more were stopped unfinished.", "properties": {"electron barrier": {"bar": "missed, with an error in a change of substrate of 0.63 eV, against a bar of 0.40 and 1.31 for predicting no change", "least_change_taken_as_resolved": "0.65 eV"}, "hole barrier": {"bar": "missed, with an error in a change of substrate of 0.80 eV, against a bar of 0.40 and 1.71 for predicting no change", "least_change_taken_as_resolved": "0.8 eV"}}, "failed": {"a barrier's change between two metals on one substrate": "an error of 0.44 eV, against a bar of 0.40 and 0.38 for predicting no change", "work of separation": "an error in a change of 1.04 J/m², against a bar of 0.45 and 0.54 for predicting no change"}}, "known_limit": "Against measurements of liquid metals on crystals with a gap, this method's works of separation did worse than predicting no change. They are those of ideal, clean faces, and can be many times the measured ones, above all on diamond, SiC and nitrides. Our DFT code often warns that a k-mesh, which is shifted off Γ, lacks the crystal's symmetry. For 107 bulk crystals with that warning, the HSE06 gaps were within 0.1 eV of VASP's. Its effect on the slabs is untested.", "warnings": ["Nothing tests how far the two crystals would react in time, or whether this interface could be grown. Other faces, endings or oxygen contents can give very different values."], "caution": "Some of these results are doubtful; see the notes after them.", "substrate": {"formula": "SrS2", "space_group": "I4/mcm", "lattice_lengths_A": [6.103, 6.103, 7.635], "face": "(001)", "cells_in_the_ending": 1, "outer_planes_before_relaxing": "S₂, Sr₂ at 1.9 Å (the cut goes through a plane of S₄, and leaves it partly filled, with S₂)", "on_the_relaxed_bare_face": "each element's outermost atom lies at a depth of 0.0 Å for S and 1.6 Å for Sr", "hse06_gap_eV": 2.38, "r2scan_rvv10_gap_without_spin_orbit_coupling_eV": 1.68, "spin_orbit_coupling_included": true, "bare_ionisation_energy_eV": 6.42, "bare_electron_affinity_eV": 4.05}, "film": {"formula": "LaMg3", "space_group": "Fm-3m", "lattice_lengths_A": [7.47, 7.47, 7.47], "face": "(100)", "cells_in_the_ending": 1, "outer_planes_before_relaxing": "LaMg, Mg₂ at 1.9 Å", "on_the_relaxed_bare_face": "each element's outermost atom lies at a depth of 0.0 Å for La and 0.2 Å for Mg", "note": "The lattice lengths are the unstrained crystal's, and the bare levels the strained film's.", "bare_work_function_eV": 3.13}, "fit": "5 cells of LaMg₃(100) on 4 of SrS₂(001), with [031] along [010], in 149.0 Å² and 200 atoms; the film is strained by +3.4% and +3.4% in the plane and −2.9% along its normal", "values": {"electron_barrier_eV": 0.5, "hole_barrier_eV": 1.88, "work_of_separation_J_per_m2": 2.56, "shortest_distance_across_A": 2.53, "interface_dipole_eV": -1.42}, "standard_errors": {}, "definitions": {"electron_barrier_eV": "The substrate's conduction edge less the Fermi level.", "hole_barrier_eV": "The Fermi level less the substrate's valence edge.", "work_of_separation_J_per_m2": "The energy to part the interface into two relaxed slabs, with the film still strained.", "shortest_distance_across_A": "The shortest distance between an atom of the substrate and one of the film.", "interface_dipole_eV": "How far joining raises the film's levels against the substrate's, from where a common vacuum level puts them."}, "search": ["the learned potential PET-MAD, with D3's dispersion, relaxed 32 placings of 2 pairs of endings, and has a work of separation of 2.66 J/m² for this one", "SrS₂ ends, before relaxing and in one cell of its face, in S₂, Sr₂ at 1.9 Å (the cut goes through a plane of S₄, and leaves it partly filled, with S₂)", "LaMg₃ ends, before relaxing and in one cell of its face, in LaMg, Mg₂ at 1.9 Å"], "other_endings": ["in the same DFT with LaMg₃ ending in Mg₂, LaMg at 1.9 Å, which ranks 0.30 J/m² behind: electron barrier 0.47 eV, hole barrier 1.91 eV, dipole −1.02 eV and work of separation 2.26 J/m², with a bare work function of 3.49 eV for LaMg₃ and Mg–S nearest across (its joined cell's furthest atom, of Mg, moved 2.16 Å; less sure, for a rearranged joined cell and the start of a reaction or of mixing)"], "bonding": "shortest distance across 2.53 Å (Mg–S, the film's atom first); contacts within 1.17 times their covalent radii and 0.7 Å of both atoms' shortest: Mg–S 5.4 per nm² at 2.53–2.81 Å, La–S 8.1 per nm² at 2.87–3.24 Å", "structure": {"cell_A": [[12.206, 0.0, 0.0], [0.0, 12.206, 0.0], [0.0, 0.0, 46.08]], "symbols": "S S Sr Sr S S S S Sr Sr S S S S Sr Sr S S S S Sr Sr S S S S Sr Sr S S S S Sr Sr S S S S Sr Sr S S S S Sr Sr S S S S Sr Sr S S S S Sr Sr S S S S Sr Sr S S S S Sr Sr S S S S Sr Sr S S S S Sr Sr S S S S Sr Sr S S S S Sr Sr S S S S Sr Sr S S S S Sr Sr S S S S Sr Sr S S S S Sr Sr S S Mg Mg La Mg Mg Mg La Mg Mg Mg La Mg Mg Mg La Mg Mg Mg La Mg Mg Mg La Mg Mg Mg La Mg Mg Mg La Mg Mg Mg La Mg Mg Mg La Mg Mg Mg La Mg Mg Mg La Mg Mg Mg La Mg Mg Mg La Mg Mg Mg La Mg Mg Mg La Mg Mg Mg La Mg Mg Mg La Mg Mg Mg La Mg Mg Mg La Mg", "substrate_atoms": 120, "positions_from_the_learned_potential_A": [[2.32, 0.74, 6.52], [3.79, 5.36, 6.52], [0.0, 6.1, 8.14], [3.06, 3.05, 8.15], [5.36, 3.8, 10.0], [0.74, 2.31, 9.99], [2.3, 5.36, 10.1], [3.8, 0.74, 10.1], [3.05, 3.05, 11.97], [0.0, 0.0, 11.97], [2.31, 0.74, 13.88], [3.79, 5.36, 13.88], [5.36, 2.31, 13.88], [0.74, 3.79, 13.88], [0.0, 0.0, 15.78], [3.05, 3.05, 15.78], [5.36, 3.79, 17.69], [0.74, 2.31, 17.69], [2.31, 5.36, 17.69], [3.79, 0.74, 17.69], [3.05, 3.05, 19.6], [0.0, 0.0, 19.6], [2.25, 0.74, 21.7], [3.81, 5.36, 21.47], [5.34, 2.3, 21.66], [0.73, 3.8, 21.51], [12.0, 12.12, 23.4], [2.96, 3.2, 23.41], [0.54, 3.5, 25.35], [4.18, 1.41, 25.45], [2.32, 6.85, 6.52], [3.79, 11.47, 6.52], [0.0, 12.2, 8.14], [3.06, 9.16, 8.15], [5.36, 9.9, 10.0], [0.74, 8.41, 9.99], [2.3, 11.46, 10.1], [3.8, 6.85, 10.1], [3.05, 9.15, 11.97], [0.0, 6.1, 11.97], [2.31, 6.85, 13.88], [3.79, 11.46, 13.88], [5.36, 8.41, 13.88], [0.74, 9.9, 13.88], [0.0, 6.1, 15.78], [3.05, 9.15, 15.78], [5.36, 9.9, 17.69], [0.74, 8.41, 17.69], [2.31, 11.46, 17.69], [3.79, 6.85, 17.69], [3.05, 9.15, 19.6], [0.0, 6.1, 19.6], [2.34, 6.88, 21.46], [3.8, 11.5, 21.64], [5.37, 8.39, 21.61], [0.73, 9.92, 21.57], [0.3, 6.11, 23.45], [3.08, 9.22, 23.41], [1.38, 10.66, 25.48], [3.19, 6.23, 24.91], [8.42, 0.74, 6.52], [9.89, 5.36, 6.52], [6.11, 6.1, 8.14], [9.16, 3.05, 8.15], [11.46, 3.8, 10.0], [6.85, 2.31, 9.99], [8.41, 5.36, 10.1], [9.9, 0.74, 10.1], [9.15, 3.05, 11.97], [6.1, 0.0, 11.97], [8.41, 0.74, 13.88], [9.9, 5.36, 13.88], [11.46, 2.31, 13.88], [6.85, 3.79, 13.88], [6.1, 0.0, 15.78], [9.15, 3.05, 15.78], [11.46, 3.79, 17.69], [6.85, 2.31, 17.69], [8.41, 5.36, 17.69], [9.9, 0.74, 17.69], [9.15, 3.05, 19.6], [6.1, 0.0, 19.6], [8.37, 0.73, 21.47], [9.96, 5.36, 21.72], [11.46, 2.29, 21.6], [6.83, 3.81, 21.63], [6.13, 12.18, 23.5], [9.12, 2.94, 23.39], [7.96, 4.8, 25.41], [9.03, 0.26, 25.0], [8.42, 6.85, 6.52], [9.89, 11.47, 6.52], [6.11, 12.2, 8.14], [9.16, 9.16, 8.15], [11.46, 9.9, 10.0], [6.85, 8.41, 9.99], [8.41, 11.46, 10.1], [9.9, 6.85, 10.1], [9.15, 9.15, 11.97], [6.1, 6.1, 11.97], [8.41, 6.85, 13.88], [9.9, 11.46, 13.88], [11.46, 8.41, 13.88], [6.85, 9.9, 13.88], [6.1, 6.1, 15.78], [9.15, 9.15, 15.78], [11.46, 9.9, 17.69], [6.85, 8.41, 17.69], [8.41, 11.46, 17.69], [9.9, 6.85, 17.69], [9.15, 9.15, 19.6], [6.1, 6.1, 19.6], [8.4, 6.79, 21.67], [9.87, 11.45, 21.48], [11.51, 8.36, 21.55], [6.87, 9.89, 21.61], [5.99, 6.08, 23.46], [9.26, 9.08, 23.29], [5.57, 9.89, 25.36], [10.79, 7.69, 25.37], [1.12, 6.67, 39.56], [4.77, 5.44, 39.55], [2.33, 4.23, 37.67], [3.56, 7.89, 37.73], [4.78, 5.45, 35.9], [1.11, 6.67, 35.9], [3.55, 7.89, 34.14], [2.33, 4.23, 34.14], [1.11, 6.67, 32.33], [4.77, 5.45, 32.33], [2.28, 4.32, 30.5], [3.54, 7.89, 30.56], [4.84, 5.31, 28.82], [1.07, 6.79, 28.74], [3.94, 8.01, 26.97], [2.3, 4.68, 26.96], [3.56, 1.79, 39.56], [7.22, 0.56, 39.55], [4.78, 11.56, 37.67], [6.0, 3.01, 37.73], [7.22, 0.57, 35.9], [3.55, 1.79, 35.9], [5.99, 3.01, 34.14], [4.77, 11.56, 34.14], [3.55, 1.79, 32.33], [7.21, 0.57, 32.33], [4.66, 11.54, 30.54], [6.03, 3.01, 30.64], [7.11, 0.6, 28.91], [3.73, 1.99, 28.95], [6.17, 2.98, 26.81], [4.79, 11.65, 27.12], [8.44, 4.23, 39.56], [12.1, 3.0, 39.55], [9.66, 1.79, 37.67], [10.88, 5.45, 37.73], [12.1, 3.01, 35.9], [8.44, 4.23, 35.9], [10.88, 5.45, 34.14], [9.66, 1.79, 34.14], [8.44, 4.23, 32.33], [12.1, 3.01, 32.33], [9.69, 1.69, 30.54], [10.89, 5.5, 30.54], [12.04, 3.02, 28.89], [8.43, 4.12, 29.01], [10.62, 5.21, 26.77], [9.57, 1.49, 27.23], [10.88, 11.56, 39.56], [2.33, 10.33, 39.55], [12.1, 9.12, 37.67], [1.11, 0.57, 37.73], [2.34, 10.33, 35.9], [10.88, 11.56, 35.9], [1.11, 0.57, 34.14], [12.1, 9.11, 34.14], [10.88, 11.56, 32.33], [2.33, 10.33, 32.33], [12.11, 9.13, 30.57], [1.14, 0.6, 30.53], [2.24, 10.43, 28.7], [11.02, 11.5, 28.73], [1.52, 1.04, 26.76], [12.13, 9.14, 26.93], [6.0, 9.11, 39.56], [9.66, 7.88, 39.55], [7.22, 6.68, 37.67], [8.44, 10.33, 37.73], [9.66, 7.89, 35.9], [6.0, 9.12, 35.9], [8.44, 10.33, 34.14], [7.21, 6.67, 34.14], [5.99, 9.11, 32.33], [9.66, 7.89, 32.33], [7.25, 6.66, 30.55], [8.52, 10.37, 30.57], [9.68, 7.95, 28.75], [6.12, 9.18, 29.09], [8.1, 10.46, 26.87], [7.26, 6.51, 27.29]], "relaxed_positions_A": [[2.32, 0.74, 6.52], [3.79, 5.36, 6.52], [0.0, 6.1, 8.14], [3.06, 3.05, 8.15], [5.36, 3.8, 10.0], [0.74, 2.31, 9.99], [2.3, 5.36, 10.1], [3.8, 0.74, 10.1], [3.05, 3.05, 11.97], [0.0, 0.0, 11.97], [2.31, 0.74, 13.88], [3.79, 5.36, 13.88], [5.36, 2.31, 13.88], [0.74, 3.79, 13.88], [0.0, 0.0, 15.78], [3.05, 3.05, 15.78], [5.36, 3.79, 17.69], [0.74, 2.31, 17.69], [2.31, 5.36, 17.69], [3.79, 0.74, 17.69], [3.05, 3.05, 19.6], [0.0, 0.0, 19.6], [2.25, 0.74, 21.63], [3.82, 5.38, 21.39], [5.36, 2.31, 21.59], [0.72, 3.83, 21.47], [12.02, 12.08, 23.45], [2.95, 3.23, 23.43], [0.49, 3.42, 25.24], [4.17, 1.32, 25.33], [2.32, 6.85, 6.52], [3.79, 11.47, 6.52], [0.0, 12.2, 8.14], [3.06, 9.16, 8.15], [5.36, 9.9, 10.0], [0.74, 8.41, 9.99], [2.3, 11.46, 10.1], [3.8, 6.85, 10.1], [3.05, 9.15, 11.97], [0.0, 6.1, 11.97], [2.31, 6.85, 13.88], [3.79, 11.46, 13.88], [5.36, 8.41, 13.88], [0.74, 9.9, 13.88], [0.0, 6.1, 15.78], [3.05, 9.15, 15.78], [5.36, 9.9, 17.69], [0.74, 8.41, 17.69], [2.31, 11.46, 17.69], [3.79, 6.85, 17.69], [3.05, 9.15, 19.6], [0.0, 6.1, 19.6], [2.31, 6.87, 21.4], [3.81, 11.51, 21.57], [5.39, 8.39, 21.48], [0.74, 9.93, 21.52], [0.27, 6.18, 23.57], [3.16, 9.2, 23.39], [1.49, 10.47, 25.45], [3.18, 6.14, 24.76], [8.42, 0.74, 6.52], [9.89, 5.36, 6.52], [6.11, 6.1, 8.14], [9.16, 3.05, 8.15], [11.46, 3.8, 10.0], [6.85, 2.31, 9.99], [8.41, 5.36, 10.1], [9.9, 0.74, 10.1], [9.15, 3.05, 11.97], [6.1, 0.0, 11.97], [8.41, 0.74, 13.88], [9.9, 5.36, 13.88], [11.46, 2.31, 13.88], [6.85, 3.79, 13.88], [6.1, 0.0, 15.78], [9.15, 3.05, 15.78], [11.46, 3.79, 17.69], [6.85, 2.31, 17.69], [8.41, 5.36, 17.69], [9.9, 0.74, 17.69], [9.15, 3.05, 19.6], [6.1, 0.0, 19.6], [8.38, 0.75, 21.41], [9.95, 5.39, 21.67], [11.48, 2.3, 21.54], [6.85, 3.82, 21.6], [6.17, 12.17, 23.54], [9.18, 2.94, 23.44], [7.9, 4.77, 25.37], [9.13, 0.06, 24.81], [8.42, 6.85, 6.52], [9.89, 11.47, 6.52], [6.11, 12.2, 8.14], [9.16, 9.16, 8.15], [11.46, 9.9, 10.0], [6.85, 8.41, 9.99], [8.41, 11.46, 10.1], [9.9, 6.85, 10.1], [9.15, 9.15, 11.97], [6.1, 6.1, 11.97], [8.41, 6.85, 13.88], [9.9, 11.46, 13.88], [11.46, 8.41, 13.88], [6.85, 9.9, 13.88], [6.1, 6.1, 15.78], [9.15, 9.15, 15.78], [11.46, 9.9, 17.69], [6.85, 8.41, 17.69], [8.41, 11.46, 17.69], [9.9, 6.85, 17.69], [9.15, 9.15, 19.6], [6.1, 6.1, 19.6], [8.4, 6.83, 21.62], [9.9, 11.48, 21.37], [11.49, 8.39, 21.53], [6.83, 9.93, 21.47], [6.0, 6.13, 23.5], [9.16, 9.26, 23.28], [5.65, 9.72, 25.19], [10.51, 7.83, 25.34], [1.09, 6.64, 39.63], [4.75, 5.41, 39.63], [2.31, 4.2, 37.75], [3.53, 7.85, 37.8], [4.75, 5.42, 35.97], [1.09, 6.64, 35.97], [3.53, 7.86, 34.22], [2.3, 4.19, 34.22], [1.08, 6.64, 32.4], [4.75, 5.41, 32.4], [2.25, 4.25, 30.46], [3.5, 7.85, 30.57], [4.77, 5.39, 28.81], [0.99, 6.73, 28.66], [3.76, 7.96, 26.89], [2.18, 4.63, 26.91], [3.53, 1.75, 39.63], [7.19, 0.52, 39.63], [4.75, 11.52, 37.75], [5.97, 2.97, 37.8], [7.19, 0.53, 35.97], [3.53, 1.75, 35.97], [5.97, 2.97, 34.22], [4.75, 11.52, 34.22], [3.53, 1.75, 32.4], [7.19, 0.53, 32.4], [4.7, 11.51, 30.52], [5.99, 2.98, 30.63], [7.12, 0.53, 28.8], [3.66, 1.88, 28.94], [6.02, 3.02, 26.83], [4.86, 11.56, 27.05], [8.41, 4.19, 39.63], [12.07, 2.96, 39.63], [9.63, 1.76, 37.75], [10.85, 5.41, 37.8], [12.08, 2.97, 35.97], [8.41, 4.2, 35.97], [10.85, 5.41, 34.22], [9.63, 1.75, 34.22], [8.41, 4.19, 32.4], [12.07, 2.97, 32.4], [9.65, 1.67, 30.49], [10.86, 5.42, 30.57], [12.04, 2.96, 28.81], [8.38, 4.11, 28.97], [10.58, 5.29, 26.82], [9.51, 1.38, 27.07], [10.85, 11.52, 39.63], [2.31, 10.29, 39.63], [12.07, 9.08, 37.75], [1.09, 0.53, 37.8], [2.31, 10.3, 35.97], [10.85, 11.52, 35.97], [1.08, 0.53, 34.22], [12.07, 9.08, 34.22], [10.85, 11.52, 32.4], [2.3, 10.3, 32.4], [12.09, 9.09, 30.53], [1.11, 0.55, 30.56], [2.24, 10.38, 28.73], [11.01, 11.48, 28.66], [1.54, 0.92, 26.71], [12.08, 9.07, 26.89], [5.97, 9.08, 39.63], [9.63, 7.85, 39.63], [7.19, 6.64, 37.75], [8.41, 10.29, 37.8], [9.63, 7.86, 35.97], [5.97, 9.08, 35.97], [8.41, 10.3, 34.22], [7.19, 6.64, 34.22], [5.97, 9.08, 32.4], [9.63, 7.86, 32.4], [7.21, 6.63, 30.57], [8.46, 10.32, 30.58], [9.66, 7.86, 28.84], [6.02, 9.09, 28.99], [8.24, 10.22, 26.87], [7.16, 6.48, 27.26]], "largest_force_eV_per_A": 0.073}, "notes_on_the_results": {"warnings": ["SrS₂'s bare levels, and so the dipole, are those of its partly filled plane, and may be far from a real surface's. So may the line-up, where the crystals hardly bond.", "The joined cell has rearranged, moving an atom of S in SrS₂ by 3.3 Å, and another search could end elsewhere.", "The crystals have begun to react or mix, and the values include that. These atoms have lost at least half of their shortest bonds to their own crystal, and are bonded to the other: 8 S of SrS₂ (from S to Mg)."]}, "run_times": ["structure search with the learned potential PET-MAD and D3 (200 atoms): 503 s on 16 vCPUs (AMD EPYC).", "r²SCAN+rVV10 potentials and edges of a bulk crystal in our DFT code (6 atoms): 5 s on 16 vCPUs (AMD EPYC).", "HSE06 band edges of a bulk crystal in our DFT code (6 atoms): 10 s on 16 vCPUs (AMD EPYC).", "r²SCAN+rVV10 relaxation of a slab in our DFT code, 5 runs (80 to 200 atoms): 98 to 2,046 s each on 16 vCPUs (AMD EPYC, Intel Xeon).", "r²SCAN+rVV10 single point of a slab in our DFT code, 2 runs (200 atoms): 354 to 605 s each on 60 vCPUs (Intel Xeon).", "r²SCAN+rVV10 single point of a slab in our DFT code, 3 runs (80 to 120 atoms): 133 to 352 s each on 16 vCPUs (AMD EPYC, Intel Xeon)."]}